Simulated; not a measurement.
{"series": "Adsorption of the hydrides of Si, P, S and Cl on bare NiO(100)", "what_changes": "the element", "about": "These values are gathered from the members' own records, and the series may have further members that aren't given here. A pair of members is compared in the methods that have both. The methods disagree on it if two put it in opposite orders, each by more than any stated margin, and it's otherwise too close to tell if one is within that margin. Signs are counted likewise. A percentage is null where the mean size is within the margin. Agreement between methods doesn't show that they're right.", "quantities": [{"quantity": "adsorption energy, in eV", "methods_and_checks": ["Plane-wave PAW DFT, with one adsorbate in a periodic slab's cell. A learned potential proposed the poses, r²SCAN+rVV10 relaxed the best, and the other functionals took its lowest structure, which they relaxed again on metals and left as it was elsewhere, so another form may be lower in them. Each value is for the lowest structure found in which the adsorbate stays whole, counted from the clean slab and the free adsorbate, and is negative for binding. A member that reacted in every start, or in effect in its lowest structure, is missing. Reactions weren't searched for and no barrier was calculated, so a member with no remark on a lower product may be only metastable too. Members can also differ in their cell, as each one's coverage shows, and unlike surfaces in their slab's thickness and in how fully they're ended."], "members": [{"member": "SiH4", "note": "0.7 per nm²; Si bonded to the surface's O at 1.70 Å; its class is unchecked against measurements", "r²SCAN+rVV10": -0.86, "rev-vdW-DF2": -0.77, "RPBE-D3": -0.66, "HSE06-D3": -0.8}, {"member": "PH3", "note": "0.7 per nm²; P bonded to the surface's Ni at 2.30 Å; its class is unchecked against measurements", "r²SCAN+rVV10": -0.82, "rev-vdW-DF2": -0.88, "RPBE-D3": -0.83, "HSE06-D3": -0.73}, {"member": "H2S", "note": "0.7 per nm²; S bonded to the surface's Ni at 2.39 Å; its class is unchecked against measurements", "r²SCAN+rVV10": -0.68, "rev-vdW-DF2": -0.68, "RPBE-D3": -0.63, "HSE06-D3": -0.61}], "agreement": {"margin": 0.05, "all methods": {"on_each_member's_sign": {"agree": 3, "disagree": 0}, "on_each_pair's_order": {"agree": 1, "disagree": 1, "too_close_to_tell": 1}}, "rev-vdW-DF2 against r²SCAN+rVV10": {"on_each_member's_sign": {"agree": 3, "disagree": 0}, "on_each_pair's_order": {"agree": 2, "disagree": 0, "too_close_to_tell": 1}, "mean_difference": 0.01, "mean_absolute_difference_as_percent_of_the_mean_size": 6.4, "mean_absolute_difference_in_changes_between_members_as_percent_of_their_mean_size": 83.3}, "RPBE-D3 against r²SCAN+rVV10": {"on_each_member's_sign": {"agree": 3, "disagree": 0}, "on_each_pair's_order": {"agree": 1, "disagree": 0, "too_close_to_tell": 2}, "mean_difference": 0.08, "mean_absolute_difference_as_percent_of_the_mean_size": 11.0, "mean_absolute_difference_in_changes_between_members_as_percent_of_their_mean_size": 116.7}, "HSE06-D3 against r²SCAN+rVV10": {"on_each_member's_sign": {"agree": 3, "disagree": 0}, "on_each_pair's_order": {"agree": 2, "disagree": 0, "too_close_to_tell": 1}, "mean_difference": 0.0733, "mean_absolute_difference_as_percent_of_the_mean_size": 9.3, "mean_absolute_difference_in_changes_between_members_as_percent_of_their_mean_size": 16.7}}}]}